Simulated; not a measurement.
{"property": "energy of slip along a plane", "host": "GaSb", "host_structure": "zinc-blende", "slip": "slip by 1/2[1 -1 0] on (1 1 1), in the shuffle set", "condition": "+2% of biaxial strain", "series": ["The slip by 1/2[1 -1 0] on (1 1 1), in the shuffle set in zinc-blende GaSb, by biaxial strain"], "definition": "It's the generalised stacking-fault energy: the excess over the perfect crystal, for each unit of area, as the crystal above a plane slips on that below. Its highest value is the unstable fault energy, and isn't a dislocation's Peierls barrier. On the straight path the atoms and the cell relax only along the normal. Its second half mirrors its first. On the free path they also relax sideways, at right angles to the vector. No atom relaxes along the vector, and the plane keeps its smallest cell, so a lower route may exist. The strain lies in the fault's plane, and the crystal is free along the normal.", "method": "r²SCAN, with plane waves and PAW, in a leaning periodic cell of 12 atoms with no vacuum, and one slip plane in its 21 Å. The learned potential PET-MAD mapped 165 shifts, up to 1.5 Å to either side of the straight path, in the unstrained neutral crystal. Its lowest route gave the free path's starts. The plane waves faded out smoothly about a cutoff of 360 eV, with Gaussian smearing of 0.05 eV, and energies are taken to zero width. It was relaxed on 6×6×1 (generalised) k-points, and its energy is on 11×11×1 (generalised). The DFT code's search for lower electronic states ran on each final structure, and included magnetic ones. HSE06, PBEsol and LDA repeated the highest points as single points on r²SCAN's structures, at 300, 300 and 300 eV. The structures were scaled by 0.997 for PBEsol and 0.986 for LDA, which brings the pure host to that functional's own volume. HSE06 took the coarser mesh, and its energies add r²SCAN's change from that to the finer one. There is no spin–orbit coupling, and no vibration or temperature. Neighbours are listed out to 3.24 Å, or to 1.22 times the nearest one's distance if that is more.", "known_errors": "The energy of slip hasn't been checked against measurements. Cells half as long again moved six curves' tops by 0.3% on average. A search on a wider grid, with about four times the points, found no lower unbroken path for any of 20 curves drawn at random. The effect of strain or of carriers hasn't been checked against measurements.", "doubts": ["Some of these results are doubtful; see the notes after them."], "geometry_r2SCAN": {"vector_in_the_printed_cells_ang": [2.212, -3.83, 0.0], "its_length_ang": 4.423, "gap_between_the_atomic_planes_ang": 2.66}, "straight_path": {"highest_energy_mJ_per_m2": {"r2SCAN": 1082, "HSE06": 1113, "PBEsol": 903, "LDA": 944}, "agreement": "The methods agree on the sign. They span 210, or 21% of their mean size.", "its_share_of_the_vector": 0.5, "steepest_slope_r2SCAN_GPa": 8.34, "curve_r2SCAN": {"share_of_the_vector": [0.062, 0.125, 0.188, 0.25, 0.312, 0.375, 0.438, 0.5], "energy_mJ_per_m2": [23.1, 92.7, 210, 374, 580, 808, 1005, 1082], "restoring_stress_GPa": [1.67, 3.37, 5.09, 6.75, 8.04, 8.18, 5.51, 0.0], "expansion_along_the_normal_ang": [0.0, -0.01, -0.02, -0.02, -0.01, 0.02, 0.07, 0.1], "gap_on_the_mesh_eV": [0.56, 0.54, 0.52, 0.5, 0.49, 0.36, 0.06, 0.0], "shortest_distance_across_the_plane_ang": ["Ga–Sb 2.66", "Ga–Sb 2.68", "Ga–Sb 2.71", "Ga–Sb 2.76", "Ga–Sb 2.84", "Ga–Sb 2.97", "Ga–Sb 3.15", "Ga–Sb 3.34"]}, "at_the_highest_point_r2SCAN": {"on_the_coarser_mesh_mJ_per_m2": 1073, "nearest_inequivalent_atoms": [{"element": "Ga", "height_ang": -4.87, "neighbours_ang": "1 Sb at 2.684, 3 Sb at 2.693", "bader_charge_e": 0.34}, {"element": "Sb", "height_ang": -2.18, "neighbours_ang": "1 Ga at 2.684, 3 Ga at 2.719", "bader_charge_e": -0.29}, {"element": "Ga", "height_ang": -1.25, "neighbours_ang": "3 Sb at 2.719", "bader_charge_e": 0.38}, {"element": "Sb", "height_ang": 1.25, "neighbours_ang": "3 Ga at 2.727", "bader_charge_e": -0.44}, {"element": "Ga", "height_ang": 2.21, "neighbours_ang": "1 Sb at 2.677, 3 Sb at 2.727", "bader_charge_e": 0.36}, {"element": "Sb", "height_ang": 4.88, "neighbours_ang": "1 Ga at 2.677, 3 Ga at 2.691", "bader_charge_e": -0.36}], "cell_ang": [[4.423, 0.0, 0.0], [2.212, 3.83, 0.0], [-1.106, 1.915, 21.163]], "atoms_ang": ["Sb 2.212 1.277 1.285", "Ga 4.423 2.554 2.136", "Sb 4.423 2.554 4.804", "Ga 2.212 3.830 5.659", "Sb 2.212 3.830 8.343", "Ga 2.212 1.277 9.276", "Sb 1.106 3.192 11.776", "Ga 3.317 4.469 12.733", "Sb 3.317 4.469 15.410", "Ga 3.317 1.915 16.259", "Sb 3.317 1.915 18.928", "Ga 1.106 3.192 19.781"]}}, "free_path": {"highest_energy_mJ_per_m2": {"r2SCAN": 1009, "HSE06": 1044, "PBEsol": 823, "LDA": 859}, "agreement": "The methods agree on the sign. They span 221, or 24% of their mean size.", "its_share_of_the_vector": 0.5, "curve_r2SCAN": {"share_of_the_vector": [0.062, 0.125, 0.188, 0.25, 0.312, 0.375, 0.438, 0.5, 0.562, 0.625, 0.688, 0.75, 0.812, 0.875, 0.938], "energy_mJ_per_m2": [23.1, 92.3, 207, 366, 562, 774, 947, 1009, 947, 774, 562, 366, 207, 92.3, 23.1], "restoring_stress_GPa": [1.67, 3.33, 4.97, 6.48, 7.56, 7.4, 4.6, 0.0, -4.6, -7.4, -7.56, -6.48, -4.97, -3.33, -1.67], "expansion_along_the_normal_ang": [-0.01, -0.01, -0.02, -0.03, -0.04, -0.04, -0.01, -0.02, -0.01, -0.04, -0.04, -0.03, -0.02, -0.01, -0.01], "move_to_the_side_ang": [0.0, -0.04, -0.09, -0.17, -0.27, -0.4, -0.56, -0.65, -0.56, -0.4, -0.27, -0.17, -0.09, -0.04, 0.0], "gap_on_the_mesh_eV": [0.56, 0.54, 0.52, 0.5, 0.49, 0.28, 0.0, 0.0, 0.0, 0.28, 0.49, 0.5, 0.52, 0.54, 0.56], "shortest_distance_across_the_plane_ang": ["Ga–Sb 2.67", "Ga–Sb 2.68", "Ga–Sb 2.71", "Ga–Sb 2.76", "Ga–Sb 2.83", "Ga–Sb 2.95", "Ga–Sb 3.10", "Ga–Sb 3.28", "Ga–Sb 3.10", "Ga–Sb 2.95", "Ga–Sb 2.83", "Ga–Sb 2.76", "Ga–Sb 2.71", "Ga–Sb 2.68", "Ga–Sb 2.67"]}, "at_the_highest_point_r2SCAN": {"on_the_coarser_mesh_mJ_per_m2": 998, "nearest_inequivalent_atoms": [{"element": "Ga", "height_ang": -4.8, "neighbours_ang": "1 Sb at 2.680, 2 Sb at 2.691, 1 Sb at 2.699", "bader_charge_e": 0.34}, {"element": "Sb", "height_ang": -2.14, "neighbours_ang": "1 Ga at 2.669, 1 Ga at 2.680, 2 Ga at 2.747", "bader_charge_e": -0.29}, {"element": "Ga", "height_ang": -1.2, "neighbours_ang": "1 Sb at 2.669, 2 Sb at 2.747", "bader_charge_e": 0.38}, {"element": "Sb", "height_ang": 1.2, "neighbours_ang": "1 Ga at 2.692, 2 Ga at 2.753, 2 Ga at 3.277", "bader_charge_e": -0.44}, {"element": "Ga", "height_ang": 2.17, "neighbours_ang": "1 Sb at 2.670, 1 Sb at 2.692, 2 Sb at 2.753", "bader_charge_e": 0.36}, {"element": "Sb", "height_ang": 4.84, "neighbours_ang": "1 Ga at 2.670, 1 Ga at 2.687, 2 Ga at 2.694", "bader_charge_e": -0.36}], "cell_ang": [[4.423, 0.0, 0.0], [2.212, 3.83, 0.0], [-1.667, 1.591, 21.05]], "atoms_ang": ["Sb 2.393 1.382 1.339", "Ga 4.603 2.658 2.191", "Sb 4.637 2.677 4.856", "Ga 2.430 3.957 5.714", "Sb 2.183 3.814 8.379", "Ga 2.135 1.233 9.319", "Sb 0.729 2.975 11.712", "Ga 2.903 4.230 12.684", "Sb 2.939 4.250 15.354", "Ga 2.934 1.694 16.204", "Sb 2.947 1.701 18.871", "Ga 0.732 2.976 19.725"]}}, "perfect_crystal_r2SCAN": {"space_group": "F-43m (216)", "unstrained_cell_to_which_the_indices_refer": {"a_ang": 6.132, "b_ang": 6.132, "c_ang": 6.132, "alpha": 90.0, "beta": 90.0, "gamma": 90.0}, "bulk_modulus_at_fixed_shape_and_sites_GPa": 54, "unstrained_gap_eV": 0.42, "stress_xx_yy_zz_GPa_tension_positive": [2.3, 2.3, -0.1], "atoms": [{"element": "Sb", "neighbours_ang": "1 Ga at 2.660, 3 Ga at 2.692", "bader_charge_e": -0.38}, {"element": "Ga", "neighbours_ang": "1 Sb at 2.660, 3 Sb at 2.692", "bader_charge_e": 0.38}]}, "notes_on_the_results": {"doubts": ["In HSE06 the DFT code warned of gap_may_close. That is a numerical caution on a cell with little or no gap, and not a finding."]}, "run_times": ["r²SCAN relaxation of the perfect crystal, in the DFT code (2 atoms): 9 s on 8 vCPUs (AMD EPYC).", "a search of paths of slip on the learned potential PET-MAD (8 atoms): 23 s on 16 vCPUs (AMD EPYC).", "r²SCAN single points of the perfect crystal, in the DFT code (12 atoms): 99 s on 8 vCPUs (Intel Xeon).", "r²SCAN relaxations and single points along a slip, in the DFT code, 3 runs (12 atoms): 87 to 688 s each on 16 vCPUs (AMD EPYC, Intel Xeon 6975P-C).", "HSE06 single points on r²SCAN's structures, in the DFT code (12 atoms): 226 s on 16 vCPUs (AMD EPYC 9755).", "PBEsol search for the perfect crystal's volume, in the DFT code (2 atoms): 5 s on 8 vCPUs (AMD EPYC).", "PBEsol single points on r²SCAN's structures, in the DFT code (12 atoms): 56 s on 16 vCPUs (Intel Xeon 6975P-C).", "LDA search for the perfect crystal's volume, in the DFT code (2 atoms): 4 s on 8 vCPUs (AMD EPYC).", "LDA single points on r²SCAN's structures, in the DFT code (12 atoms): 64 s on 16 vCPUs (AMD EPYC 9755)."]}